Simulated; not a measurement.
{"formula": "Y6As5F", "space_group": "C2/m", "property": "Bader charges", "method": {"name": "r²SCAN, with Bader's analysis of the density", "program": "our DFT code", "known_error": "In our tests on over 100 crystals, our DFT code's and VASP's mean charges of an element differed by 0.01 e in the median, and by about 0.3 e at most, in perchlorates, where our DFT code's match a calculation with all the electrons."}, "notes": ["A Bader charge is not an oxidation state: in a salt it's usually smaller, and in an alloy it also counts how the atoms share the space.", "Our own script averages the atoms' charges, and gives any maximum of the density on a bond between two like atoms of a non-metal or metalloid to those atoms.", "Electrons between the atoms, as in an electride, count as an atom's unless the density has a maximum there."], "structure": {"cell": {"a": 7.039, "b": 12.164, "c": 7.034, "beta": 109.44}, "sites": [["Y", "4i", 0.2442, 0, 0.7555], ["Y", "8j", 0.2455, 0.17, 0.2469], ["As", "2a", 0, 0, 0], ["As", "4g", 0, 0.3348, 0], ["As", "4h", 0, 0.1669, 0.5], ["F", "2d", 0, 0.5, 0.5]], "relaxed_in": "r²SCAN", "starting_structure": "a guess, made by putting other elements into a known structure and scaling its cell"}, "values": {"mean_charges_e": {"Y": 1.78, "As": -1.95, "F": -0.93}, "mean_basin_volumes_Å3": {"Y": 16.2, "As": 33.7, "F": 18.2}}, "ground_state": {"method": "r²SCAN", "program": "our DFT code", "energy_above_hull_meV_per_atom": 91, "magnetic_order": "none"}, "run_times": {"this_property": ["Our DFT code, r²SCAN single point with Bader charges (12 atoms, 288 k-points): 26 s on 16 vCPUs (Intel Xeon)."]}}